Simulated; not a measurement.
{"property": "local vibrational modes of a defect", "host": "wurtzite GaN", "formula": "GaN", "defect": "Be on a site of Ga", "symbol": "Be_Ga", "charge": "-1", "space_group_of_the_host": "P6_3mc", "series": ["Local modes of an atom on a site of Ga in wurtzite GaN", "Local modes of Be_Ga in wurtzite GaN, by charge", "Local modes of Be_Ga(-1) across hosts"], "method": "Every value is calculated by DFT, and not measured, in the plane-wave PAW program VASP 6.6.1, and is in the meta-GGA r²SCAN unless it's under another method's name. The cell has 72 sites, on the lattice of r²SCAN in our DFT code, with one mean-value k-point, a cutoff of 500 eV and the PAW files Be, Ga_d_GW and N_GW_new. Its charge has a uniform background, and its forces no correction for that. Each run began with a rough one in PBEsol, from neutral atoms, whose mismatch in charge can set off a BRMIX warning there. The form and spin that it starts from were the lowest at this charge in HSE06, in a search of many sites, shapes and spins in our DFT code, on an earlier build, in which this charge is stable for some Fermi levels. That leaves out states whose carrier spreads into the host's bands. Such a search misses a lower form in about 4% of cases. r²SCAN relaxed that start, and moved the light atom (Be#1) by ±0.02 Å along three axes. The other force constants began as the perfect supercell's in r²SCAN, with guessed springs for new bonds. Those that a local mode needs were then calculated, by further moves along it, until at least 95% of it lay along calculated moves. That analysis is by our own code. To compare methods, the screened hybrid HSE06 and the GGAs PBEsol and RPBE were each set to relax the defect in that cell, and to move it there along the highest of those modes, up to three (only the highest of a degenerate set), allowing for a small change in their shape. All keep that one lattice. Each method's own would change its values. There is no dispersion term, spin–orbit coupling, temperature or zero-point expansion of the lattice.", "lab_check": "For modes of heavier atoms, r²SCAN passed a check against 45 measured lines in semiconductors, with none in an oxide. It found no mode for one. Its harmonic values of the rest were 2.0% off on average and 9% at worst, and its changes between defects in one host were 8% off, with the right sign in 269 of the 270 that were over 3%. HSE06 was about 2% off, and PBEsol and RPBE 3 to 4% too low. Over both H and heavier atoms, 45 isotope shifts were 4.6% off. Most of the measured lines were read in abstracts, reviews and tables, and no mode in a gap of the host's bands was among them.", "known_error": "In 95 defects in oxides, nitrides and other crystals with wide gaps, a cell of about twice this size changed local modes by 0.5% on average and 2.6% at most, but for one that relaxed otherwise. A 2×2×2 k-mesh changed those of about 120 defects by 0.2% on average and 3% at most. Harder PAW files at 950 eV changed 115 defects' modes by 0.5% on average and 7% at most. Moving every atom changed three defects' by at most 0.2%. A mode near a band's edge can count as local in one cell and not in another, and one can be missed if it's weakly localised, above all in a gap, or if it lies mostly on a displaced neighbour. Under 1,000 cm⁻¹ HSE06's values, which come from its forces, are now and then rough. ", "definitions": "A local mode here lies outside the perfect crystal's phonon bands (over 1% above their top, or in a gap and 2.5% clear of them), and has at least 30% of its kinetic energy on the light atoms and their neighbours. The defect's other atoms may have modes of their own, which are given apart, and only where they were calculated and lie over 2% above the bands. The point group is that of the atoms within about 3 Å of the defect, to 0.05 Å. Modes that it makes degenerate are given as one, at their mean, since the cell's shape and its k-points can split them, and can lower the point group too. Wavenumbers are harmonic unless they're called anharmonic, and are for each element's commonest isotope. Whether a mode shows in infrared absorption or Raman scattering isn't calculated. A light atom's force constants and own wavenumbers are with every other atom held, along its three principal axes, and aren't lines of a spectrum. Its quartiles are those of the wavenumbers among which its kinetic energy along that axis is shared once all atoms move. Inside the host's bands these are rough, since they rest mostly on the perfect crystal's force constants, and are no sharp lines. A small v is a vacancy.", "structure_in_r²SCAN": {"shape": "One Be lies on a 4-fold site of Ga, with 4 N at 1.82 to 1.83 Å.", "point_group": "C3v", "atoms_Å": {"Be#1": "0.000 0.000 0.000", "N#2": "1.490 0.861 -0.603", "N#3": "-1.492 0.859 -0.603", "N#4": "-0.001 -1.726 -0.603", "N#5": "0.000 -0.003 1.830"}, "largest_force_left_eV/Å": 0.008}, "electrons_in_r²SCAN": {"net_spin_μB": 0, "least_gap_within_one_spin_at_the_k_point_eV": 3.56, "energies_of_other_net_spins_above_it_unrelaxed_eV": {"2 μB": 3.51}}, "top_of_the_host's_phonon_bands_in_r²SCAN": "742 cm⁻¹, from the force constants of a perfect cell of 156 sites. Those lack the long-range field of the longest longitudinal optical waves, which may lie higher, or in a gap. Without that field a gap among the optical bands can also close, and a mode in it then isn't listed.", "local_modes": [{"r²SCAN_wavenumber_cm⁻¹": 477, "degeneracy": 2, "split_in_this_cell_into_cm⁻¹": [477, 477], "lies": "in the gap between the host's phonon bands, from 342 to 538 cm⁻¹", "shares_of_its_kinetic_energy": {"Be#1": 0.29, "N#3": 0.17, "N#2": 0.16, "N#4": 0.16, "N#5": 0.03}, "by_method_cm⁻¹": {"r²SCAN": 477, "HSE06": 478, "PBEsol": 460, "RPBE": 466}, "methods'_range_as_%_of_their_mean": 3.8}, {"r²SCAN_wavenumber_cm⁻¹": 472, "degeneracy": 1, "lies": "in the gap between the host's phonon bands, from 342 to 538 cm⁻¹", "shares_of_its_kinetic_energy": {"Be#1": 0.3, "N#5": 0.28, "N#2": 0.08, "N#4": 0.07, "N#3": 0.06}, "moves_for_a_longest_of_1": {"Be#1": "0.06 -0.02 -1.00", "N#2": "0.19 0.10 -0.34", "N#3": "-0.12 0.07 -0.32", "N#4": "0.02 -0.20 -0.33", "N#5": "0.01 0.00 -0.79"}, "changes_of_bonds_with_those_moves": {"Be#1–N#5": 0.21}, "direction_of_Be#1's_move": "3° from the c axis", "isotopes_in_r²SCAN": [{"change": "¹⁵N in place of ¹⁴N at N#5", "wavenumber_cm⁻¹": 466, "shift_cm⁻¹": -5.2}], "by_method_cm⁻¹": {"r²SCAN": 472, "HSE06": 471, "PBEsol": 455, "RPBE": 461}, "methods'_range_as_%_of_their_mean": 3.5}], "light_atoms_in_r²SCAN": [{"atom": "Be#1", "neighbours_Å": {"N#2": 1.823, "N#3": 1.824, "N#4": 1.829, "N#5": 1.83}, "principal_axes": [{"axis": "-1.00 0.05 0.00", "force_constant_eV/Å²": 9.74, "own_wavenumber_cm⁻¹": 542, "quartiles_cm⁻¹": [480, 530, 540]}, {"axis": "0.05 0.99 -0.09", "force_constant_eV/Å²": 9.59, "own_wavenumber_cm⁻¹": 538, "quartiles_cm⁻¹": [480, 530, 530]}, {"axis": "0.01 0.09 1.00", "force_constant_eV/Å²": 9.36, "own_wavenumber_cm⁻¹": 532, "quartiles_cm⁻¹": [470, 530, 530]}]}], "bonds_by_method_Å": {"mean from Be#1 to N#2, N#3, N#4 and N#5": {"r²SCAN": 1.826, "HSE06": 1.832, "PBEsol": 1.825, "RPBE": 1.807}}, "host_crystal": {"primitive_cell_Å": ["3.1839 0.0000 0.0000", "-1.5920 2.7574 0.0000", "0.0000 0.0000 5.1846"], "supercell_matrices": {"72 sites": [[-2, 1, 1], [2, -1, 1], [3, 3, 1]]}}, "run_times": ["r²SCAN relaxation, force constants and local modes, in VASP, in the small cell (72 atoms): 7,318 s on 16 vCPUs (AMD EPYC).", "HSE06 relaxation and displacements, in VASP, in the small cell (72 atoms): 1,523 s on 32 vCPUs (AMD EPYC).", "PBEsol relaxation and displacements, in VASP, in the small cell (72 atoms): 389 s on 16 vCPUs (AMD EPYC).", "RPBE relaxation and displacements, in VASP, in the small cell (72 atoms): 405 s on 16 vCPUs (AMD EPYC).", "r²SCAN single point at another spin, in VASP, in the small cell (72 atoms): 146 s on 16 vCPUs (AMD EPYC)."]}